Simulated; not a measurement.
{"series": "Ordered monolayers: R = 1H,1H,2H,2H-perfluorodecyl; bare Au(111); 2.29 molecules per nm²", "what_changes": "the head", "about": "These values are gathered from the members' own records, and the series may have further members that aren't given here. A pair of members is compared in the methods that have both. The methods disagree on it if two put it in opposite orders, each by more than any stated margin, and it's otherwise too close to tell if one is within that margin. Signs are counted likewise. A percentage is null where the mean size is within the margin. Agreement between methods doesn't show that they're right.", "quantities": [{"quantity": "the energy of the equation, per molecule, in eV", "methods_and_checks": ["Plane-wave PAW DFT in VASP 6.6.1, at 0 K with no vibrations. rev-vdW-DF2 relaxed the structures, and r²SCAN+rVV10, optB88-vdW and BEEF-vdW are single points on those. These calculations missed our marks against measured monolayers, as their changes of work function are off by 69 to 87%, mostly too negative, and their energies are unchecked. A second, harder search of 55 random layers found a packing over 0.1 eV lower for 3 of them, by up to 0.3 eV (16%). It moved their changes of work function, which depend strongly on the packing, by about 0.14 eV (12%) on average, and by up to 1.6 eV."], "members": [{"member": "R–COOH → RCOO* + ½ H₂", "rev-vdW-DF2": -0.34, "r²SCAN+rVV10": -0.59, "optB88-vdW": -0.84, "BEEF-vdW": -0.27}, {"member": "R–C≡CH → RCC* + ½ H₂", "rev-vdW-DF2": -0.52, "r²SCAN+rVV10": -0.86, "optB88-vdW": -0.89, "BEEF-vdW": -0.08}, {"member": "R–NH₂ → RNH₂*", "rev-vdW-DF2": -1.4, "r²SCAN+rVV10": -1.65, "optB88-vdW": -1.82, "BEEF-vdW": -1.16}, {"member": "R–OH → RO* + ½ H₂", "rev-vdW-DF2": 0.2, "r²SCAN+rVV10": -0.06, "optB88-vdW": -0.26, "BEEF-vdW": 0.38}, {"member": "R–PO(OH)₂ → RPO₃* + H₂", "rev-vdW-DF2": 0.56, "r²SCAN+rVV10": 0.33, "optB88-vdW": 0.1, "BEEF-vdW": 0.85}, {"member": "R–PO(OH)₂ → RPO₃H* + ½ H₂", "rev-vdW-DF2": -1.0, "r²SCAN+rVV10": -1.29, "optB88-vdW": -1.52, "BEEF-vdW": -0.8}, {"member": "R–SH → RS* + ½ H₂", "rev-vdW-DF2": -1.28, "r²SCAN+rVV10": -1.61, "optB88-vdW": -1.7, "BEEF-vdW": -0.9}, {"member": "R–SO₃H → RSO₃* + ½ H₂", "rev-vdW-DF2": -0.63, "r²SCAN+rVV10": -0.94, "optB88-vdW": -1.1, "BEEF-vdW": -0.51}], "agreement": {"margin": 0.1, "all methods": {"on_each_member's_sign": {"agree": 5, "disagree": 1, "too_close_to_tell": 2}, "on_each_pair's_order": {"agree": 24, "disagree": 1, "too_close_to_tell": 3}}, "r²SCAN+rVV10 against rev-vdW-DF2": {"on_each_member's_sign": {"agree": 7, "disagree": 0, "too_close_to_tell": 1}, "on_each_pair's_order": {"agree": 26, "disagree": 0, "too_close_to_tell": 2}, "mean_difference": -0.282, "mean_absolute_difference_as_percent_of_the_mean_size": 38.1, "mean_absolute_difference_in_changes_between_members_as_percent_of_their_mean_size": 5.9}, "optB88-vdW against rev-vdW-DF2": {"on_each_member's_sign": {"agree": 6, "disagree": 1, "too_close_to_tell": 1}, "on_each_pair's_order": {"agree": 27, "disagree": 0, "too_close_to_tell": 1}, "mean_difference": -0.453, "mean_absolute_difference_as_percent_of_the_mean_size": 61.0, "mean_absolute_difference_in_changes_between_members_as_percent_of_their_mean_size": 6.9}, "BEEF-vdW against rev-vdW-DF2": {"on_each_member's_sign": {"agree": 7, "disagree": 0, "too_close_to_tell": 1}, "on_each_pair's_order": {"agree": 26, "disagree": 1, "too_close_to_tell": 1}, "mean_difference": 0.24, "mean_absolute_difference_as_percent_of_the_mean_size": 32.4, "mean_absolute_difference_in_changes_between_members_as_percent_of_their_mean_size": 18.4}}}, {"quantity": "the change of work function, in eV"}]}